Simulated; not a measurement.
{"property": "nucleation of a metal on a surface: a small cluster, flat against heaped", "metal": "Nb", "atoms": 5, "substrate": "bare ZrN(100)", "series": ["Nb clusters on bare ZrN(100), by the number of atoms", "Clusters of 5 atoms on bare ZrN(100), by the metal", "Clusters of 5 Nb atoms, by the substrate"], "slab": "The slab was cut from the bulk crystal, with 4 atomic layers. The lowest 2 are held at the bulk's places. Its cell has 104 atoms. ", "method": "Plane-wave PAW DFT, with a dipole correction, a 3×3 k-mesh and 0.15 eV of Gaussian smearing, from which the energies are extrapolated to none. r²SCAN+rVV10 (cutoff 510 eV) chose the structures. RPBE (510 eV) and PBEsol (510 eV) relaxed those again wherever they give a value, with no wider search. All are on r²SCAN+rVV10's lattice. In the DFT code each final energy had a search for lower electronic states with collinear spins, which doesn't try every magnetic order. There is no spin–orbit, zero-point or thermal term, and no vibrations were calculated. The free atom is in each method's lowest state, which needn't be the real atom's.", "search": "The learned potentials PET-MAD-S v1.6.0 and PET-OMat-S v1.0.0 (with D3) and a third one relaxed 470 random, grown and altered starts, and any that split or came within 4.3 Å of its periodic image was dropped. r²SCAN+rVV10 at 450 eV on a 2×2 k-mesh shifted off Γ began to relax 20 of their low structures, and went on with 3, of which 2 had the full settings. A potential also chose some of the relaxations' steps, but every structure here ends on DFT's own forces (at most 0.06 eV/Å, or 0.08 in the other relaxed methods).", "definitions": "A cluster is heaped if an atom sits on top of others, or stands over 1.2 Å above one and clearly further from the slab, so an upright one counts. Any other is called flat, and can be tilted, puckered or even three-dimensional. Either may be a saddle. One under which a bond of the slab has parted counts apart, as reacted. Reactions, alloying and defects weren't searched for. But for their difference, the energies are of the lower of flat and heaped, and a positive binding is a gain.", "known_errors": "This method missed our own marks against measurements. In r²SCAN+rVV10, dimers' binding on metals had a median error of 47% (0.09 eV; always guessing the measured median gives 34%), too strong in 6 of 14, with the right sign in 10 of 11 changes over 0.1 eV. Lone atoms' binding, nearly all on metals, had a median error of 26% (0.53 eV; always guessing the measured median gives 15%), too strong in 21 of 26, with the right sign in 48 of 62 changes over 0.1 eV. Whether the flat cluster of six is the lower gave the observed wetting in 50 of 59 pairs, and wrongly said 'wets' in 9 and 'does not wet' in 0, while guessing that metals alone are wetted gets 50. No nitride, silica or passivated face was among these. A search of twice the effort from another seed, on 25 random pairs of this sort, ended over 0.1 eV lower for 8 of 129 structures and as much higher for 1 (by at most 1.2 eV, or 11% of that one's binding against free atoms). It found 6 forms that the first hadn't, and missed 3. With a denser mesh (and a metal one layer thicker) or a wider sheet, the binding per atom of 12 clusters of four against free atoms moved by at most 0.09 eV (2%). Heaped less flat moved by at most 0.11 eV (10% of its mean size), but for one case whose new search missed the lowest heap, by 2.0 eV.", "doubts": ["Some of these results are doubtful; see the notes after them."], "energies_eV": {"heaped less flat, for the whole cluster (positive if flat is lower)": {"r²SCAN+rVV10": 0.07, "RPBE": -0.04, "PBEsol": 0.08}, "binding per atom, against lone adatoms": {"r²SCAN+rVV10": 1.49, "RPBE": 1.51, "PBEsol": 1.66}, "binding of the last atom, against a lone adatom": {"r²SCAN+rVV10": 1.25, "RPBE": 1.22, "PBEsol": 1.29}, "energy per atom over the bulk metal": {"r²SCAN+rVV10": 1.4, "RPBE": 1.46, "PBEsol": 1.48}, "binding per atom, against free atoms": {"r²SCAN+rVV10": 5.36, "RPBE": 4.93, "PBEsol": 6.22}, "binding against two clusters, of 3 and 2 atoms": {"r²SCAN+rVV10": 2.27, "RPBE": 2.16, "PBEsol": 2.32}}, "agreement_on_the_sign": {"heaped less flat, for the whole cluster (positive if flat is lower)": "too close to tell, as a value is within 0.05 eV of zero", "binding per atom, against lone adatoms": "all 3 methods agree"}, "structures_in_r²SCAN+rVV10": {"surface_cell_ang": [[11.67, 0.0], [0.0, 11.67]], "flat": {"shape": "planar", "raised_atoms": 0, "distances_between_neighbours_ang": [2.54, 2.63, 2.68, 2.76, 2.86, 3.29], "each_atom's_nearest_in_the_slab_ang": ["N 2.16", "N 2.17", "N 2.06", "N 2.09", "N 2.04"], "heights_over_the_clean_slab's_highest_atom_but_H_ang": [2.01, 2.03, 1.88, 1.95, 1.94], "largest_move_of_a_slab_atom_but_H_ang": 0.19, "bader_charge_e": 0.15, "atoms'_Hirshfeld_moments_muB": [0.8, 0.9, 0.4, 0.4, 0.9], "moment_of_the_cell_muB": 3.8, "work_function_eV": 3.44, "binding_within_the_cluster_lifted_off_and_frozen_eV": 10.69, "binding_of_that_frozen_cluster_to_the_slab_eV": 16.11, "distance_to_its_periodic_image_ang": 5.2, "atoms_from_its_middle_ang": ["Nb 0.63 1.38 0.05", "Nb 1.30 -1.83 0.06", "Nb -1.24 -0.53 -0.08", "Nb 2.93 0.11 -0.01", "Nb -3.62 0.87 -0.02"], "nearest_slab_atoms_ang": ["N -3.92 1.04 -2.03", "N -1.28 -0.72 -2.14", "N 3.24 0.18 -2.07", "N 0.55 2.00 -2.02", "N 1.41 -2.50 -2.00", "Zr 0.96 -0.27 -2.15", "Zr -1.70 1.64 -2.01", "Zr -3.56 -1.26 -2.00", "Zr 3.72 -2.13 -1.98", "Zr 2.81 2.49 -1.98", "Zr -0.85 -3.05 -1.99", "Zr -6.17 0.62 -1.92", "Zr -4.40 3.34 -2.00"]}, "heaped": {"shape": "three-dimensional", "raised_atoms": 1, "distances_between_neighbours_ang": [2.49, 2.49, 2.49, 2.49, 3.1, 3.1, 3.1, 3.1], "each_atom's_nearest_in_the_slab_ang": ["N 2.09", "N 2.09", "N 2.09", "N 2.09", "Zr 3.18"], "heights_over_the_clean_slab's_highest_atom_but_H_ang": [1.97, 1.97, 1.97, 1.97, 3.15], "largest_move_of_a_slab_atom_but_H_ang": 0.15, "bader_charge_e": -0.02, "atoms'_Hirshfeld_moments_muB": [0.6, 0.6, 0.6, 0.6, 0.1], "moment_of_the_cell_muB": 3.6, "work_function_eV": 3.51, "binding_within_the_cluster_lifted_off_and_frozen_eV": 12.69, "binding_of_that_frozen_cluster_to_the_slab_eV": 14.05, "distance_to_its_periodic_image_ang": 7.4, "atoms_from_its_middle_ang": ["Nb 0.43 -2.15 -0.24", "Nb 2.15 0.43 -0.24", "Nb -0.43 2.15 -0.24", "Nb -2.15 -0.43 -0.24", "Nb 0.00 0.00 0.94"], "nearest_slab_atoms_ang": ["N 0.45 -2.25 -2.33", "N -2.25 -0.45 -2.33", "N -0.45 2.25 -2.32", "N 2.25 0.45 -2.33", "Zr 0.00 0.00 -2.23", "Zr 2.76 -1.84 -2.22", "Zr 1.84 2.76 -2.22", "Zr -1.84 -2.76 -2.22", "Zr -2.76 1.84 -2.22", "Zr -0.91 4.51 -2.24", "Zr -4.51 -0.91 -2.24", "Zr 4.51 0.91 -2.24", "Zr 0.91 -4.51 -2.24"]}}, "lone_adatom": {"binding_against_the_free_atom_eV": {"r²SCAN+rVV10": 3.87, "RPBE": 3.42, "PBEsol": 4.56}, "in_r²SCAN+rVV10": {"each_atom's_nearest_in_the_slab_ang": ["N 1.97"], "heights_over_the_clean_slab's_highest_atom_but_H_ang": [1.82], "largest_move_of_a_slab_atom_but_H_ang": 0.15, "bader_charge_e": -0.22, "atoms'_Hirshfeld_moments_muB": [0.0], "moment_of_the_cell_muB": 0.0, "work_function_eV": 2.49}}, "free_atom's_unpaired_electrons": {"r²SCAN+rVV10": 5.0, "RPBE": 5.0, "PBEsol": 5.0}, "bulk_metal_cohesive_energy_eV": {"r²SCAN+rVV10": 6.76, "RPBE": 6.39, "PBEsol": 7.7}, "clean_slab_in_r²SCAN+rVV10": {"work_function_eV": 2.29}, "other_runs": "Those of the lone adatom, the clean slab and the other references are in this pair's record of two atoms, and each smaller cluster's in its own.", "notes_on_the_results": {"doubts": ["The program questioned the state or energy of the heaped cluster of 4 in r²SCAN+rVV10 (density_in_vacuum), the heaped cluster of 4 in RPBE (density_in_vacuum) and the free atom in PBEsol (fractionally_occupied_shell)."]}, "run_times": ["relaxations with a learned potential, and not DFT, 5 runs (109 atoms): 1 to 24 s each on one shared H100.", "search for a cluster's structures on the learned potential PET-MAD-S v1.6.0 (109 atoms): 402 s on 8 vCPUs (Intel Xeon).", "search for a cluster's structures on the learned potential PET-OMat-S v1.0.0 (109 atoms): 353 s on 8 vCPUs (AMD EPYC).", "r²SCAN+rVV10 points of a first look at a cluster, in the DFT code, 11 runs (109 atoms): 11 to 18 s each on one H100.", "r²SCAN+rVV10 points of a first look at a cluster (first steps chosen on PET-OMat-S v1.0.0, corrected to them), in the DFT code, 5 runs (109 atoms): 17 to 40 s each on one H100.", "r²SCAN+rVV10 points of a first look at a cluster (first steps chosen on PET-MAD-S v1.6.0, corrected to them), in the DFT code, 4 runs (109 atoms): 19 to 37 s each on one H100.", "r²SCAN+rVV10 points that relax a cluster, with the search for lower states (first steps chosen on PET-MAD-S v1.6.0, corrected to them), in the DFT code, 2 runs (109 atoms): 195 to 241 s each on one H100.", "RPBE points that relax a cluster, with the search for lower states (first steps chosen on PET-MAD-S v1.6.0, corrected to them), in the DFT code, 2 runs (109 atoms): 63 to 84 s each on one H100.", "PBEsol points that relax a cluster, with the search for lower states (first steps chosen on PET-MAD-S v1.6.0, corrected to them), in the DFT code, 2 runs (109 atoms): 60 to 71 s each on one H100.", "r²SCAN+rVV10 single points of a cluster lifted off its slab, with the search for lower states, in the DFT code, 2 runs (5 atoms): 29 to 40 s each on one H100."]}